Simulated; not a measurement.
{"material": "I4mm BaSrTi₂O₆(100) [perovskite (110)] on F-43m ZnS(110)", "family": "junctions of semiconductors and insulators", "design": {"substrate": "ZnS", "film": "BaSrTi2O6", "fit": 1}, "method": "One abrupt interface between two stoichiometric slabs in vacuum, at 0 K, with the film strained to the substrate. Indices are on the axes of each space group's standard setting. Each crystal was relaxed beforehand in r²SCAN+rVV10 in VASP. The learned potential PET-MAD ranked its faces and endings, and with D3 chose the arrangement, and but for magnetic metals and some other magnets set the film's thinning and inner displacements and each slab's far face, which DFT holds as they are. r²SCAN+rVV10 in our DFT code (PAW, 480 eV, dipole correction) relaxed up to 6 Å on each side of the interface, and the same atoms of each slab alone, for up to three pairs of endings. The values are those of the pair with the highest work of separation less the cost of its two cuts, which is the potential's less what the bare slabs gain in DFT. Band edges are those of the unstrained bulk crystals in HSE06, plus any spin–orbit shift from r²SCAN in VASP, lined up by the atoms' potentials in each slab's middle, and followed to the interface along any field there.", "check_against_measurements": {"summary": "The valence offsets were compared with published measurements on 103 pairs, whatever face was measured, and the conduction offsets on 40, many of them derived from measured gaps. They were 0.91 and 0.93 eV off (root mean square). Half of the valence offsets were within 0.38 eV, but 19 missed by over 1 eV, and the worst by 3.9 eV. Sorted afterwards, those with a face that is said to be made neutral by a partly filled plane, or with a warning of a field, did no better than predicting no change, and those with a gap of over 6 eV were about 1.2 eV off. The work and the dipole are unchecked. About a fifth of the library was added after this comparison: most of its magnets, ordered alloys and semimetals, every crystal of over 24 atoms, and those with Pr, Nd or a noble gas.", "properties": {"valence offset": {"bar": "missed, with a mean error in a change of 0.92 eV, against a bar of 0.35 and 1.76 for predicting no change", "least_change_taken_as_resolved": "0.95 eV"}, "conduction offset": {"bar": "missed, with a mean error in a change of 0.70 eV, against a bar of 0.35 and 1.42 for predicting no change", "least_change_taken_as_resolved": "0.95 eV"}}}, "known_limit": "Our DFT code often warns that a k-mesh, which is shifted off Γ, lacks the crystal's symmetry. For 107 bulk crystals with that warning, the HSE06 gaps were within 0.1 eV of VASP's. Its effect on the slabs is untested.", "warnings": ["BaSrTi₂O₆ is a small ordered cell, which stands for a crystal whose mixed atoms are usually disordered. Its gap and band edges may differ from a random one's by a few tenths of an eV.", "Nothing tests how far the two crystals would react in time, or whether this interface could be grown. Other faces, endings or oxygen contents can give very different values."], "caution": "Some of these results are doubtful; see the notes after them.", "substrate": {"formula": "ZnS", "space_group": "F-43m", "lattice_lengths_A": [5.37, 5.37, 5.37], "face": "(110)", "cells_in_the_ending": 1, "outer_planes_before_relaxing": "ZnS, ZnS at 1.9 Å", "on_the_relaxed_bare_face": "each element's outermost atom lies at a depth of 0.0 Å for S and 0.6 Å for Zn", "hse06_gap_eV": 3.4, "r2scan_rvv10_gap_without_spin_orbit_coupling_eV": 2.7, "spin_orbit_coupling_included": true, "bare_ionisation_energy_eV": 6.79, "bare_electron_affinity_eV": 3.39}, "film": {"formula": "BaSrTi2O6", "space_group": "I4mm", "lattice_lengths_A": [5.577, 5.577, 7.928], "face": "(100)", "cells_in_the_ending": 1, "outer_planes_before_relaxing": "O₂, BaSrTi₂O₂ at 1.4 Å, O₄ at 2.8 Å (the cut goes through a plane of O₄, and leaves it partly filled, with O₂)", "on_the_relaxed_bare_face": "each element's outermost atom lies at a depth of 0.0 Å for O, 0.8 Å for Ba, 1.2 Å for Ti and 1.3 Å for Sr", "note": "The lattice lengths are the unstrained crystal's, and the bare levels the strained film's.", "hse06_gap_eV": 3.31, "r2scan_rvv10_gap_without_spin_orbit_coupling_eV": 2.23, "spin_orbit_coupling_included": true, "bare_ionisation_energy_eV": 7.01, "bare_electron_affinity_eV": 3.7}, "fit": "1 cell of BaSrTi₂O₆(100) on 2 of ZnS(110), with [010] along [001], in 40.8 Å² and 110 atoms; the film is strained by −3.7% and −4.2% in the plane and +2.8% along its normal", "values": {"valence_offset_eV": -1.45, "conduction_offset_eV": -1.54, "work_of_separation_J_per_m2": 0.58, "shortest_distance_across_A": 1.99, "interface_dipole_eV": -1.23, "alignment": "staggered (type II), with the lower conduction edge in BaSrTi₂O₆ and the higher valence edge in ZnS"}, "standard_errors": {"valence_offset_eV": 0.07, "conduction_offset_eV": 0.07, "interface_dipole_eV": 0.07}, "definitions": {"valence_offset_eV": "The film's valence edge less the substrate's.", "conduction_offset_eV": "The film's conduction edge less the substrate's.", "work_of_separation_J_per_m2": "The energy to part the interface into two relaxed slabs, with the film still strained.", "shortest_distance_across_A": "The shortest distance between an atom of the substrate and one of the film.", "interface_dipole_eV": "How far joining raises the film's levels against the substrate's, from where a common vacuum level puts them.", "standard_errors": "Rough allowances for tied endings, a field in a slab, charge in r²SCAN's bands or a semimetal's gap on the k-mesh. They aren't statistical, and leave out the method's own error."}, "search": ["the learned potential PET-MAD, with D3's dispersion, relaxed 32 placings, and has a work of separation of 0.64 J/m² for this one", "ZnS ends, before relaxing and in one cell of its face, in ZnS, ZnS at 1.9 Å", "BaSrTi₂O₆ ends, before relaxing and in one cell of its face, in O₂, BaSrTi₂O₂ at 1.4 Å, O₄ at 2.8 Å (the cut goes through a plane of O₄, and leaves it partly filled, with O₂)", "BaSrTi₂O₆'s indices are on its ordered cell's axes, and its (100) is the (110) face of its parent perovskite"], "other_endings": [], "bonding": "shortest distance across 1.99 Å (O–Zn, the film's atom first); contacts within 1.17 times their covalent radii and 0.7 Å of both atoms' shortest: O–Zn 2.5 per nm² at 1.99 Å, Ba–S 2.5 per nm² at 3.20 Å, Sr–S 2.5 per nm² at 3.40 Å", "structure": {"cell_A": [[0.0, 5.37, 0.0], [-7.595, 0.0, 0.0], [0.0, 0.0, 51.84]], "symbols": "Zn S Zn S Zn S Zn S Zn S Zn S Zn S Zn S Zn S Zn S Zn S Zn S Zn S Zn S Zn S Zn S Zn S Zn S Zn S Zn S O O Ba Sr Ti Ti O O O O O O Ba Sr Ti Ti O O O O O O Ba Sr Ti Ti O O O O O O Ba Sr Ti Ti O O O O O O Ba Sr Ti Ti O O O O O O Ba Sr Ti Ti O O O O O O Ba Sr Ti Ti O O O O", "substrate_atoms": 40, "positions_from_the_learned_potential_A": [[-1.9, 3.07, 7.12], [-0.0, 4.12, 6.55], [-3.8, 5.37, 8.49], [-1.9, 1.34, 8.6], [-1.9, 2.7, 10.5], [-3.8, 4.05, 10.45], [-0.0, 5.37, 12.37], [-1.9, 1.34, 12.37], [-1.9, 2.69, 14.27], [-0.0, 4.03, 14.27], [-3.8, 0.0, 16.17], [-1.9, 1.34, 16.17], [-1.9, 2.69, 18.07], [-3.8, 4.03, 18.07], [-3.8, 5.35, 19.98], [-1.91, 1.35, 19.95], [-1.86, 2.67, 21.89], [-3.81, 4.01, 21.89], [-3.85, 0.44, 23.34], [-1.82, 1.3, 23.72], [-5.7, 3.07, 7.12], [-3.8, 4.12, 6.55], [-7.59, 5.37, 8.49], [-5.7, 1.34, 8.6], [-5.7, 2.7, 10.5], [-7.59, 4.05, 10.45], [-3.8, 5.37, 12.37], [-5.7, 1.34, 12.37], [-5.7, 2.69, 14.27], [-3.8, 4.03, 14.27], [0.0, 0.0, 16.17], [-5.7, 1.34, 16.17], [-5.7, 2.69, 18.07], [0.0, 4.03, 18.07], [-0.01, 0.02, 19.97], [-5.69, 1.34, 19.96], [-5.75, 2.67, 21.89], [-0.0, 4.03, 21.85], [-7.51, 5.31, 23.78], [-5.78, 1.46, 23.83], [-7.3, 1.74, 45.28], [-3.86, 4.07, 45.29], [-1.79, 2.9, 44.46], [-5.58, 2.9, 44.02], [-3.69, 5.35, 44.08], [-7.48, 0.46, 44.08], [-1.79, 0.21, 44.38], [-5.59, 0.2, 44.03], [-3.56, 4.32, 42.59], [-3.64, 1.66, 42.82], [-0.0, 1.47, 42.59], [-7.56, 4.13, 42.81], [-5.58, 0.22, 41.25], [-1.79, 0.22, 41.21], [-7.52, 2.98, 41.31], [-3.66, 2.87, 41.3], [-5.59, 2.9, 41.35], [-1.79, 2.85, 41.2], [-7.47, 1.55, 39.83], [-7.51, 4.24, 39.87], [-3.67, 4.24, 39.87], [-3.7, 1.55, 39.83], [-1.79, 2.92, 38.42], [-5.58, 2.92, 38.42], [-3.68, 0.27, 38.42], [-7.48, 0.27, 38.43], [-1.79, 0.2, 38.4], [-5.59, 0.14, 38.41], [-3.67, 4.23, 36.96], [-3.71, 1.55, 37.0], [-7.47, 1.55, 37.0], [-7.5, 4.23, 36.96], [-5.58, 0.23, 35.55], [-1.78, 0.24, 35.56], [-7.48, 2.96, 35.56], [-3.68, 2.96, 35.56], [-5.59, 2.88, 35.54], [-1.79, 2.82, 35.55], [-7.47, 1.55, 34.09], [-7.51, 4.24, 34.13], [-3.67, 4.24, 34.13], [-3.7, 1.55, 34.09], [-1.79, 2.92, 32.69], [-5.58, 2.92, 32.69], [-3.68, 0.27, 32.69], [-7.48, 0.27, 32.69], [-1.79, 0.2, 32.67], [-5.59, 0.14, 32.68], [-3.67, 4.27, 31.18], [-3.75, 1.59, 31.35], [-7.46, 1.53, 31.21], [-7.46, 4.21, 31.24], [-5.58, 0.23, 29.86], [-1.79, 0.22, 29.92], [-7.5, 2.9, 29.83], [-3.66, 2.99, 29.76], [-5.6, 2.9, 29.7], [-1.77, 2.85, 29.9], [-7.51, 1.71, 28.16], [-0.02, 4.32, 28.45], [-3.61, 4.07, 28.25], [-3.57, 1.39, 28.67], [-1.71, 2.96, 26.44], [-5.67, 2.98, 26.88], [-3.68, 0.49, 27.13], [-7.5, 0.11, 27.09], [-1.81, 0.24, 26.83], [-5.56, 0.16, 27.09], [-3.83, 1.84, 26.02], [-7.36, 4.45, 25.55]], "relaxed_positions_A": [[-1.9, 3.07, 7.12], [-0.0, 4.12, 6.55], [-3.8, 5.37, 8.49], [-1.9, 1.34, 8.6], [-1.9, 2.7, 10.5], [-3.8, 4.05, 10.45], [0.0, 5.37, 12.37], [-1.9, 1.34, 12.37], [-1.9, 2.69, 14.27], [0.0, 4.03, 14.27], [-3.8, 0.0, 16.17], [-1.9, 1.34, 16.17], [-1.9, 2.69, 18.07], [-3.8, 4.03, 18.07], [-3.8, 5.35, 19.97], [-1.91, 1.34, 19.96], [-1.86, 2.68, 21.87], [-3.8, 4.02, 21.9], [-3.84, 0.46, 23.34], [-1.81, 1.33, 23.74], [-5.7, 3.07, 7.12], [-3.8, 4.12, 6.55], [-7.59, 5.37, 8.49], [-5.7, 1.34, 8.6], [-5.7, 2.7, 10.5], [-7.59, 4.05, 10.45], [-3.8, 5.37, 12.37], [-5.7, 1.34, 12.37], [-5.7, 2.69, 14.27], [-3.8, 4.03, 14.27], [0.0, 0.0, 16.17], [-5.7, 1.34, 16.17], [-5.7, 2.69, 18.07], [0.0, 4.03, 18.07], [-0.0, 0.02, 19.96], [-5.68, 1.34, 19.97], [-5.74, 2.67, 21.89], [0.0, 4.04, 21.85], [-7.52, 5.32, 23.77], [-5.78, 1.46, 23.84], [-7.3, 1.75, 45.28], [-3.86, 4.07, 45.28], [-1.79, 2.9, 44.46], [-5.58, 2.9, 44.01], [-3.69, 5.35, 44.08], [-7.48, 0.47, 44.08], [-1.79, 0.22, 44.38], [-5.59, 0.2, 44.02], [-3.56, 4.32, 42.59], [-3.64, 1.67, 42.82], [-0.0, 1.47, 42.58], [-7.56, 4.13, 42.8], [-5.59, 0.22, 41.25], [-1.79, 0.22, 41.21], [-7.52, 2.98, 41.3], [-3.66, 2.87, 41.29], [-5.59, 2.9, 41.34], [-1.79, 2.85, 41.2], [-7.47, 1.55, 39.82], [-7.51, 4.24, 39.86], [-3.67, 4.24, 39.86], [-3.71, 1.55, 39.82], [-1.79, 2.92, 38.41], [-5.58, 2.92, 38.42], [-3.68, 0.27, 38.42], [-7.48, 0.27, 38.42], [-1.79, 0.2, 38.4], [-5.59, 0.14, 38.41], [-3.68, 4.23, 36.96], [-3.71, 1.55, 37.0], [-7.47, 1.55, 36.99], [-7.5, 4.24, 36.95], [-5.58, 0.24, 35.55], [-1.79, 0.24, 35.55], [-7.48, 2.96, 35.55], [-3.68, 2.96, 35.55], [-5.59, 2.89, 35.53], [-1.79, 2.83, 35.54], [-7.47, 1.55, 34.09], [-7.51, 4.24, 34.13], [-3.67, 4.24, 34.13], [-3.71, 1.55, 34.09], [-1.79, 2.92, 32.68], [-5.58, 2.92, 32.68], [-3.68, 0.27, 32.69], [-7.48, 0.27, 32.69], [-1.79, 0.2, 32.67], [-5.59, 0.14, 32.67], [-3.67, 4.27, 31.19], [-3.75, 1.6, 31.35], [-7.46, 1.53, 31.22], [-7.47, 4.21, 31.25], [-5.58, 0.23, 29.86], [-1.78, 0.22, 29.9], [-7.5, 2.91, 29.82], [-3.67, 2.98, 29.77], [-5.6, 2.91, 29.73], [-1.77, 2.86, 29.9], [-7.51, 1.72, 28.17], [-0.0, 4.33, 28.46], [-3.62, 4.07, 28.26], [-3.57, 1.4, 28.67], [-1.72, 2.97, 26.48], [-5.66, 2.99, 26.88], [-3.68, 0.49, 27.12], [-7.5, 0.12, 27.08], [-1.81, 0.25, 26.87], [-5.56, 0.18, 27.09], [-3.83, 1.85, 26.03], [-7.37, 4.45, 25.56]], "largest_force_eV_per_A": 0.03}, "notes_on_the_results": {"warnings": ["The slab of BaSrTi₂O₆ carries a field, by which its levels are put 0.45 eV higher at the interface than in its middle. The values are less sure for that.", "In the slab of BaSrTi₂O₆, the elements' potentials have shifted from the bulk's by amounts that differ by 0.45 eV, and their mean places its edges.", "BaSrTi₂O₆'s bare levels, and so the dipole, are those of its partly filled plane, and may be far from a real surface's. So may the line-up, where the crystals hardly bond."]}, "run_times": ["structure search with the learned potential PET-MAD and D3 (110 atoms): 345 s on 16 vCPUs (AMD EPYC).", "r²SCAN+rVV10 potentials and edges of a bulk crystal in our DFT code, 2 runs (2 to 10 atoms): 4 to 10 s each on 16 vCPUs (AMD EPYC).", "HSE06 band edges of a bulk crystal in our DFT code, 2 runs (2 to 10 atoms): 9 to 11 s each on 16 vCPUs (AMD EPYC, Intel Xeon).", "r²SCAN+rVV10 relaxation of a slab in our DFT code, 3 runs (40 to 110 atoms): 19 to 381 s each on 16 vCPUs (AMD EPYC, Intel Xeon).", "r²SCAN+rVV10 single point of a slab in our DFT code, 3 runs (40 to 110 atoms): 18 to 268 s each on 16 vCPUs (AMD EPYC, Intel Xeon)."]}